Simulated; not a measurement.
{"formula": "Rh2Cm2O7", "space_group": "Fd-3m", "property": "orbital make-up of the electronic states", "method": {"name": "r²SCAN, with Löwdin's projections of the states", "program": "our DFT code", "known_error": "In our tests on 61 crystals, our DFT code and VASP agreed within 0.05 eV on a centre and 1 point on a share nine times in ten, but another choice of orbitals often changes a share by 10 to 60% of itself, and typically moves a centre by 0.1 eV, or by 0.3 for an early metal's d and 0.7 for a metal's p."}, "notes": ["Our DFT code projects the states on free atoms' orbitals, made orthogonal by Löwdin's method, and our own script averages over energy, so counts and shares are approximate.", "A shell's centre is the mean energy of the middle 80% of its filled states, over all its element's atoms, and its marks are the means around their 10% and 90% points. Its count includes its share of the bonds, so a formally empty shell has one too.", "What a shell has below the lowest energy that is counted, as in the 2s bands of N, O and F, is left out, so its count can be short.", "Energies are from the Fermi level, and states are counted down to −12 eV. A shell may have gaps between its marks, so its centre is a mean and needn't be a level. Weight in a distant band can pull a mark far out, and the centre too.", "In reality the 5f states of Cm are much changed by spin–orbit coupling and by correlation, which are left out, so their figures are only a rough guide.", "Densities of states are of both spins, and are converged to about 5%, except beside narrow peaks and in dips. Those at the Fermi level are averaged over about 0.1 eV, so beside a steep edge they take in its tail.", "The rest of the states lies in shells that aren't named, such as most elements' outer s, or in no orbital, as between the atoms. Most metals' empty p shells aren't projected on, so their neighbours' counts and shares take in part of that weight.", "The d shell of Cm is wide enough to take in part of the neighbours' states, so its weight in the filled states and at the Fermi level can be too high.", "The remaining notes are on the crystal's structure and ground state.", "Nearly all the compounds of Cm from which the hull is built are copies of like elements' compounds, so a missing competing phase is likelier than usual.", "Without a U, r²SCAN can turn an insulating oxide or halide with moments into a metal.", "The magnetic orders were compared without spin–orbit coupling, which is strong on Rh, and can change which is lowest.", "r²SCAN can give a metal moments that are too large, or that the real one lacks, and can choose the wrong order."], "caution": "The crystal's structure or ground state is in some doubt; see the notes after the results.", "values": {"filled_shells": {"Rh 4d": {"electrons_per_atom": 7.0, "centre_eV": -3.02, "lower_mark_eV": -6.3, "upper_mark_eV": -0.5}, "Cm 6d": {"electrons_per_atom": 1.1, "centre_eV": -4.26, "lower_mark_eV": -6.1, "upper_mark_eV": -1.3}, "Cm 5f": {"electrons_per_atom": 7.1, "centre_eV": -1.62, "lower_mark_eV": -3.1, "upper_mark_eV": -0.7}, "O 2p": {"electrons_per_atom": 4.8, "centre_eV": -3.77, "lower_mark_eV": -6.1, "upper_mark_eV": -1.1}}, "states_at_the_fermi_level_per_eV_per_atom": 0.28, "mean_states_per_eV_per_atom_in_ranges_from_the_fermi_level": {"−1.5 to 0 eV": 0.95, "−0.3 to 0 eV": 0.44, "0 to 0.3 eV": 0.21, "0 to 1.5 eV": 0.12}, "shares_at_the_fermi_level_percent": {"Rh 4d": 44, "O 2p": 38, "Cm 5f": 14, "Cm 6d": 2, "the rest": 2}, "states_at_the_fermi_level_per_eV_per_atom_of_its_element": {"Rh 4d": 0.67, "Cm 6d": 0.029, "Cm 5f": 0.21, "O 2p": 0.17}}, "structure": {"origin_choice": 2, "cell": {"a": 10.291}, "sites": [["Rh", "16c", 0, 0, 0], ["Cm", "16d", 0.5, 0.5, 0.5], ["O", "8b", 0.375, 0.375, 0.375], ["O", "48f", 0.3326, 0.125, 0.125]], "relaxed_in": "r²SCAN", "starting_structure": "a guess, made by putting other elements into another crystal's structure, with its cell estimated from like compounds, by learned potentials and a fit to DFT's volumes"}, "ground_state": {"method": "r²SCAN", "program": "our DFT code", "energy_above_hull_meV_per_atom": 0, "magnetic_order": "ferrimagnetic", "kind_of_order_is_decided_in_this_method": false}, "notes_on_the_results": {"notes": ["Within 1.5 eV of the Fermi level the density of states, per eV and atom and averaged over about 0.1 eV, is highest (1.92) at the lower end of that range. Unaveraged, it is under 0.002, as in a gap or a very light band, from about +0.78 to +1.63 eV.", "The remaining notes are on the crystal's structure and ground state.", "The magnetic order is undecided, since the lowest states are too close to rank with confidence."]}, "run_times": {"this_property": ["Our DFT code, r²SCAN single point with density of states (22 atoms, 6×6×6 k-mesh, 11×11×11 k-mesh for the density of states, spin-polarised): 54 s on 16 vCPUs (Intel Xeon)."]}}